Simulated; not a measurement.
{"series": "Wet etching by OH⁻, with 6 further water molecules: Ge(SiH₃)–SiH₃, with H or OH on the centre", "what_changes": "the number of OH groups on the centre", "about": "These values are gathered from the members' own records, and the series may have further members that aren't given here. A pair of members is compared in the methods that have both. The methods disagree on it if two put it in opposite orders, each by more than any stated margin, and it's otherwise too close to tell if one is within that margin. Signs are counted likewise. A percentage is null where the mean size is within the margin. Agreement between methods doesn't show that they're right.", "quantities": [{"quantity": "the free-energy barrier at 25 °C, in kJ/mol, as the largest rise from the separate reactants, their complex or an intermediate", "methods_and_checks": ["Each cluster is a free molecule, whose name gives the bond that breaks after a dash, or as atoms 1 and 2 of its SMILES, and one step's rate isn't a film's etch rate. The functionals' values are def2-TZVPD single points by PySCF 2.15.1, in SMD water unless another continuum is named, on B3LYP-D4's structures, which a learned potential proposed, and with B3LYP-D4's vibrations. Any CCSD(T) is Psi4 1.11's DLPNO, with MP2's correction to the basis limit and ωB97M-V's solvation. The separate reactants are the cluster alone, and the etchant with its waters, each at 1 mol/L but for water, which is pure. Every method's barrier is along the path whose top is the lowest found by ωB97M-V, though it may start from a minimum beside that path, and every method's highest free energy is on that same path, which needn't be the lowest by the other methods. These calculations missed their check against measurements. ωB97M-V's barriers are 13 kJ/mol (17%) off on average for molecules in water, and order 49 of 53 clearly different pairs rightly, but its differences are about as far off as the measured ones are large. Against films' etch rates it's 27 kJ/mol (30%) off for Si, Ge and their compounds, and 44 (54%) too low for metals' oxides. It orders only 24 of 35 clear pairs of films rightly, and wrongly makes nitride faster than silica in dilute HF, and Ge slower than Si in H₂O₂.", "Water's own path also runs in such a bath, so a barrier above water's doesn't mean that this etchant slows the step."], "members": [{"member": "GeH₂(SiH₃)–SiH₃", "note": "Direct.", "ωB97M-V": 128.0, "PBE0-D3(BJ)": 126.5, "r²SCAN-D4": 131.5, "LC-ωPBE-D3(BJ)": 140.1, "ωB97M-V in C-PCM": 122.2}, {"member": "Ge(SiH₃)(OH)₂–SiH₃", "note": "Associative.", "ωB97M-V": 76.6, "PBE0-D3(BJ)": 77.0, "r²SCAN-D4": 78.0, "LC-ωPBE-D3(BJ)": 95.1, "ωB97M-V in C-PCM": 65.5}], "agreement": {"margin": 4.0, "all methods": {"on_each_member's_sign": {"agree": 2, "disagree": 0}, "on_each_pair's_order": {"agree": 1, "disagree": 0}}, "PBE0-D3(BJ) against ωB97M-V": {"on_each_member's_sign": {"agree": 2, "disagree": 0}, "on_each_pair's_order": {"agree": 1, "disagree": 0}, "mean_difference": -0.55, "mean_absolute_difference_as_percent_of_the_mean_size": 0.9, "mean_absolute_difference_in_changes_between_members_as_percent_of_their_mean_size": 3.7}, "r²SCAN-D4 against ωB97M-V": {"on_each_member's_sign": {"agree": 2, "disagree": 0}, "on_each_pair's_order": {"agree": 1, "disagree": 0}, "mean_difference": 2.45, "mean_absolute_difference_as_percent_of_the_mean_size": 2.4, "mean_absolute_difference_in_changes_between_members_as_percent_of_their_mean_size": 4.1}, "LC-ωPBE-D3(BJ) against ωB97M-V": {"on_each_member's_sign": {"agree": 2, "disagree": 0}, "on_each_pair's_order": {"agree": 1, "disagree": 0}, "mean_difference": 15.3, "mean_absolute_difference_as_percent_of_the_mean_size": 15.0, "mean_absolute_difference_in_changes_between_members_as_percent_of_their_mean_size": 12.5}, "ωB97M-V in C-PCM against ωB97M-V": {"on_each_member's_sign": {"agree": 2, "disagree": 0}, "on_each_pair's_order": {"agree": 1, "disagree": 0}, "mean_difference": -8.45, "mean_absolute_difference_as_percent_of_the_mean_size": 8.3, "mean_absolute_difference_in_changes_between_members_as_percent_of_their_mean_size": 10.3}}}, {"quantity": "the path's highest free energy above the separate reactants at 25 °C, in kJ/mol", "methods_and_checks": ["Each cluster is a free molecule, whose name gives the bond that breaks after a dash, or as atoms 1 and 2 of its SMILES, and one step's rate isn't a film's etch rate. The functionals' values are def2-TZVPD single points by PySCF 2.15.1, in SMD water unless another continuum is named, on B3LYP-D4's structures, which a learned potential proposed, and with B3LYP-D4's vibrations. Any CCSD(T) is Psi4 1.11's DLPNO, with MP2's correction to the basis limit and ωB97M-V's solvation. The separate reactants are the cluster alone, and the etchant with its waters, each at 1 mol/L but for water, which is pure. Every method's barrier is along the path whose top is the lowest found by ωB97M-V, though it may start from a minimum beside that path, and every method's highest free energy is on that same path, which needn't be the lowest by the other methods. These calculations missed their check against measurements. ωB97M-V's barriers are 13 kJ/mol (17%) off on average for molecules in water, and order 49 of 53 clearly different pairs rightly, but its differences are about as far off as the measured ones are large. Against films' etch rates it's 27 kJ/mol (30%) off for Si, Ge and their compounds, and 44 (54%) too low for metals' oxides. It orders only 24 of 35 clear pairs of films rightly, and wrongly makes nitride faster than silica in dilute HF, and Ge slower than Si in H₂O₂.", "Water's own path also runs in such a bath, so a barrier above water's doesn't mean that this etchant slows the step."], "members": [{"member": "GeH₂(SiH₃)–SiH₃", "ωB97M-V": 128.0, "PBE0-D3(BJ)": 126.5, "r²SCAN-D4": 131.5, "LC-ωPBE-D3(BJ)": 140.1, "ωB97M-V in C-PCM": 122.2}, {"member": "Ge(SiH₃)(OH)₂–SiH₃", "ωB97M-V": 76.6, "PBE0-D3(BJ)": 77.0, "r²SCAN-D4": 75.6, "LC-ωPBE-D3(BJ)": 95.1, "ωB97M-V in C-PCM": 65.5}], "agreement": {"margin": 4.0, "all methods": {"on_each_member's_sign": {"agree": 2, "disagree": 0}, "on_each_pair's_order": {"agree": 1, "disagree": 0}}, "PBE0-D3(BJ) against ωB97M-V": {"on_each_member's_sign": {"agree": 2, "disagree": 0}, "on_each_pair's_order": {"agree": 1, "disagree": 0}, "mean_difference": -0.55, "mean_absolute_difference_as_percent_of_the_mean_size": 0.9, "mean_absolute_difference_in_changes_between_members_as_percent_of_their_mean_size": 3.7}, "r²SCAN-D4 against ωB97M-V": {"on_each_member's_sign": {"agree": 2, "disagree": 0}, "on_each_pair's_order": {"agree": 1, "disagree": 0}, "mean_difference": 1.25, "mean_absolute_difference_as_percent_of_the_mean_size": 2.2, "mean_absolute_difference_in_changes_between_members_as_percent_of_their_mean_size": 8.8}, "LC-ωPBE-D3(BJ) against ωB97M-V": {"on_each_member's_sign": {"agree": 2, "disagree": 0}, "on_each_pair's_order": {"agree": 1, "disagree": 0}, "mean_difference": 15.3, "mean_absolute_difference_as_percent_of_the_mean_size": 15.0, "mean_absolute_difference_in_changes_between_members_as_percent_of_their_mean_size": 12.5}, "ωB97M-V in C-PCM against ωB97M-V": {"on_each_member's_sign": {"agree": 2, "disagree": 0}, "on_each_pair's_order": {"agree": 1, "disagree": 0}, "mean_difference": -8.45, "mean_absolute_difference_as_percent_of_the_mean_size": 8.3, "mean_absolute_difference_in_changes_between_members_as_percent_of_their_mean_size": 10.3}}}]}